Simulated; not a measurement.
{"series": "Reactions of NbH3Cl2 in the gas: exchange at Nb–Cl", "what_changes": "the other molecule", "about": "These values are gathered from the members' own records, and the series may have further members that aren't given here. A pair of members is compared in the methods that have both. The methods disagree on it if two put it in opposite orders, each by more than any stated margin, and it's otherwise too close to tell if one is within that margin. Signs are counted likewise. A percentage is null where the mean size is within the margin. Agreement between methods doesn't show that they're right.", "quantities": [{"quantity": "the reaction's enthalpy at 298 K, in kJ/mol", "methods_and_checks": ["Single points in def2-TZVPD in PySCF, on ωB97X-D3(BJ) structures (or in a few cases ωB97X-V's) that the learned potential OrbMol-v2 proposed, with harmonic thermal terms. Each is one reaction of free molecules in the gas, which was listed by rule, and the pair may react faster in another way. Against measurements on small molecules, ωB97M-V missed three of our five marks. Its reaction enthalpies are off by 7 kJ/mol on average (8%) in 27 cases with no transition metal, which passed, and by 20 (24%) in 14 with one, which missed. Its 16 rates of abstraction are off threefold on average, which passed. Its 12 other rates are off twentyfold, and their changes between like cases by 106%, which missed. The worst are its only two of transition metals: Ti(NMe2)4 with NH3 is ten million times too slow, for no known reason, and Fe(CO)4 with H2, which changes spin, 20,000 times too fast. Its 20 activation energies are off by 7 kJ/mol (42%), which missed. In that order CCSD(T), which lacks that Ti case, is off by 6%, 16%, elevenfold, eightfold and 21%. Four more cases have no calculated rate. Nearly all the rates are of silanes and germanes, and none is of Mo, W, Ru, Rh or Ir, nor of an exchange between centres, a silylation, an addition to an oxo or a transfer of O."], "members": [{"member": "NbH3Cl2 + AlH3 → NbH4Cl + AlH2Cl", "note": "Its own record has doubts.", "ωB97M-V": 44.1, "PW6B95-D3(BJ)": 48.8, "PBE0-D3(BJ)": 49.2, "r²SCAN-D4": 51.0}, {"member": "NbH3Cl2 + BH3 → NbH4Cl + BH2Cl", "note": "Its own record has doubts.", "ωB97M-V": 108.4, "PW6B95-D3(BJ)": 110.5, "PBE0-D3(BJ)": 109.4, "r²SCAN-D4": 115.0}, {"member": "NbH3Cl2 + H2 → NbH4Cl + HCl", "ωB97M-V": 194.9, "PW6B95-D3(BJ)": 202.2, "PBE0-D3(BJ)": 198.8, "r²SCAN-D4": 210.1}, {"member": "NbH3Cl2 + SiH4 → NbH4Cl + SiH3Cl", "ωB97M-V": 120.5, "PW6B95-D3(BJ)": 126.1, "PBE0-D3(BJ)": 125.6, "r²SCAN-D4": 131.1}], "agreement": {"margin": 4.0, "all methods": {"on_each_member's_sign": {"agree": 4, "disagree": 0}, "on_each_pair's_order": {"agree": 6, "disagree": 0}}, "PW6B95-D3(BJ) against ωB97M-V": {"on_each_member's_sign": {"agree": 4, "disagree": 0}, "on_each_pair's_order": {"agree": 6, "disagree": 0}, "mean_difference": 4.92, "mean_absolute_difference_as_percent_of_the_mean_size": 4.2, "mean_absolute_difference_in_changes_between_members_as_percent_of_their_mean_size": 3.6}, "PBE0-D3(BJ) against ωB97M-V": {"on_each_member's_sign": {"agree": 4, "disagree": 0}, "on_each_pair's_order": {"agree": 6, "disagree": 0}, "mean_difference": 3.78, "mean_absolute_difference_as_percent_of_the_mean_size": 3.2, "mean_absolute_difference_in_changes_between_members_as_percent_of_their_mean_size": 2.9}, "r²SCAN-D4 against ωB97M-V": {"on_each_member's_sign": {"agree": 4, "disagree": 0}, "on_each_pair's_order": {"agree": 6, "disagree": 0}, "mean_difference": 9.82, "mean_absolute_difference_as_percent_of_the_mean_size": 8.4, "mean_absolute_difference_in_changes_between_members_as_percent_of_their_mean_size": 6.4}}}]}